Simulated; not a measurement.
{"series": "Pairs of Ti on a site of Mg with a defect on a site of Mg in rock-salt MgO, at the charge +1", "what_changes": "the partner", "about": "These values are gathered from the members' own records, and the series may have further members that aren't given here. A pair of members is compared in the methods that have both. The methods disagree on it if two put it in opposite orders, each by more than any stated margin, and it's otherwise too close to tell if one is within that margin. Signs are counted likewise. A percentage is null where the mean size is within the margin. Agreement between methods doesn't show that they're right.", "quantities": [{"quantity": "the relaxation volume with the Fermi level tied to the conduction band's edge, in Å³", "methods_and_checks": ["Plane-wave PAW DFT, from supercells' stresses, with each method on its own lattice. Against measurements, and as a share of their mean size, HSE06 missed the volumes of 12 dopants in Si, Ge, GaAs and diamond by 20% on average, the pressure shifts of 16 levels in Si, Ge, GaAs and InP by 19%, and the traceless dipoles of 6 defects in Si and diamond by 26%, with every clear sign right. Most of those levels' shifts are largely the band's own. No other host was checked, and so no oxide or nitride."], "members": [{"member": "B on a site of Mg", "HSE06": 17.1, "DD-r²SCAN": 17.1, "r²SCAN": 16.4}, {"member": "Ga on a site of Mg", "HSE06": 13.6, "DD-r²SCAN": 13.8, "r²SCAN": 13.3}, {"member": "Li on a site of Mg", "HSE06": 10.2, "DD-r²SCAN": 10.3, "r²SCAN": 9.9}, {"member": "Na on a site of Mg", "HSE06": 15.8, "DD-r²SCAN": 15.6, "r²SCAN": 15.3}, {"member": "Sc on a site of Mg", "HSE06": 17.6, "DD-r²SCAN": 18.6, "r²SCAN": 17.1}], "agreement": {"margin": 0.7, "all methods": {"on_each_member's_sign": {"agree": 5, "disagree": 0}, "on_each_pair's_order": {"agree": 9, "disagree": 0, "too_close_to_tell": 1}}, "DD-r²SCAN against HSE06": {"on_each_member's_sign": {"agree": 5, "disagree": 0}, "on_each_pair's_order": {"agree": 9, "disagree": 0, "too_close_to_tell": 1}, "mean_difference": 0.22, "mean_absolute_difference_as_percent_of_the_mean_size": 2.0, "mean_absolute_difference_in_changes_between_members_as_percent_of_their_mean_size": 14.2}, "r²SCAN against HSE06": {"on_each_member's_sign": {"agree": 5, "disagree": 0}, "on_each_pair's_order": {"agree": 9, "disagree": 0, "too_close_to_tell": 1}, "mean_difference": -0.46, "mean_absolute_difference_as_percent_of_the_mean_size": 3.1, "mean_absolute_difference_in_changes_between_members_as_percent_of_their_mean_size": 5.5}}}]}